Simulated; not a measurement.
{"property": "how strain changes a hop's barrier", "host": "4H-SiC", "formula": "SiC", "defect": "an interstitial In", "symbol": "In_i", "method": "Plane-wave PAW DFT, in a supercell of 160 sites with one k-point away from Γ, Gaussian smearing of 0.01 eV and no symmetry, at 0 K and without vibrations, dispersion or spin–orbit coupling. The starts are the lowest form and the highest saddle of the lowest path for long-range travel that a search with elastic bands had found in r²SCAN, without strain and with an older build. r²SCAN relaxed the atoms to 0.005 eV/Å without strain, and to 0.01 at each strain of the series. The saddle, to twice those forces, came from a minimum-mode search that tested its curvature and order once but not its ends, and was mostly followed by relaxations across that mode and our own Newton steps along it. HSE06 and PBEsol each moved the atoms again, without strain. Each method has its own lattice and elastic constants, and its cutoff's middle is 450 eV in r²SCAN, 390 eV in HSE06 and 390 eV in PBEsol. Each relaxed cell was searched for lower electronic states. A strained one starts from the unstrained structure and magnetic order, so another form may come lower under strain. Dipoles come from the stress less the perfect supercell's, averaged over the defect's own symmetry. Charged formation energies have Kumagai and Oba's correction, with r²SCAN's static permittivity and its slope in the strain. Their dipoles take the band edge's own slope, in place of the program's estimated offset. A barrier is a plain difference of energies.", "no_result": "In this supercell r²SCAN's search didn't end on that hop's saddle, above its lowest form.", "run_times": ["r²SCAN relaxation and search for lower states of the perfect supercell, in the DFT code (160 atoms): 68 s on 8 vCPUs (AMD EPYC).", "r²SCAN relaxation and search for lower states, in the DFT code (161 atoms): 125 s on 8 vCPUs (AMD EPYC).", "r²SCAN relaxations and searches for lower states under strain of the perfect supercell, in the DFT code, 5 runs (160 atoms): 83 to 167 s each on 8 vCPUs (AMD EPYC).", "r²SCAN relaxations and searches for lower states under strain, in the DFT code (161 atoms): 606 s on 8 vCPUs (AMD EPYC).", "r²SCAN saddle search and search for lower states, in the DFT code (161 atoms): 632 s on 8 vCPUs (AMD EPYC).", "r²SCAN saddle searches and searches for lower states under strain, in the DFT code (161 atoms): 1,209 s on 8 vCPUs (AMD EPYC).", "HSE06 relaxation and search for lower states of the perfect supercell, in the DFT code (160 atoms): 23 s on one H100.", "HSE06 relaxation and search for lower states, in the DFT code (161 atoms): 19 s on one H200.", "HSE06 saddle search and search for lower states, in the DFT code (161 atoms): 27 s on one H200.", "PBEsol relaxation and search for lower states of the perfect supercell, in the DFT code (160 atoms): 33 s on 8 vCPUs (AMD EPYC).", "PBEsol relaxation and search for lower states, in the DFT code (161 atoms): 55 s on 8 vCPUs (AMD EPYC).", "PBEsol saddle search and search for lower states, in the DFT code (161 atoms): 68 s on 8 vCPUs (AMD EPYC)."]}